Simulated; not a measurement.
{"material": "P4/mmm MnPt(001) on C2/c Ba₂ZnO₃(001)", "family": "metals on semiconductors and insulators", "design": {"substrate": "Ba2ZnO3", "film": "MnPt", "fit": 1}, "method": "One abrupt interface between two stoichiometric slabs in vacuum, at 0 K, with the film strained to the substrate. Indices are on the axes of each space group's standard setting. Each crystal was relaxed beforehand in r²SCAN+rVV10 in VASP. The learned potential PET-MAD ranked its faces and endings, and with D3 chose the arrangement, and but for magnetic metals and some other magnets set the film's thinning and inner displacements and each slab's far face, which DFT holds as they are. r²SCAN+rVV10 in our DFT code (PAW, 480 eV, dipole correction) relaxed up to 6 Å on each side of the interface, and the same atoms of each slab alone, for up to three pairs of endings. The values are those of the pair with the highest work of separation less the cost of its two cuts, which is the potential's less what the bare slabs gain in DFT. Band edges are those of the unstrained bulk crystals in HSE06, plus any spin–orbit shift from r²SCAN in VASP, lined up by the atoms' potentials in each slab's middle, and followed to the interface along any field there.", "check_against_measurements": {"summary": "The barriers were compared with published measurements on 249 pairs, whatever face was measured and with a pair's two barriers related by its measured gap, and were 0.45 eV off for electrons and 0.53 for holes (root mean square), with the largest misses on wide gaps. Their differences between two substrates under one metal beat predicting none, though for electrons only narrowly without the gaps of over 5 eV, but those between two metals on one substrate didn't: they were 0.44 eV off against 0.38, though 70% of those measured at 0.2 eV or more had the right sign. The works were compared with those of 62 pairs, mostly from liquid drops on ceramics or glass and then raised by 28% (the median by which the solid metals' calculated surface energies exceed their liquids' measured surface tensions), and were 0.76 J/m² too high on average, most of all on nitrides, SiC and diamond, and their differences were worse than predicting none (1.04 against 0.54 J/m²). The dipole is unchecked. Where two metals' barriers were calculated to differ by 0.65 eV or more, the measured difference was typically a third of that, so a ranking of metals is the calculation's, and may not hold in real contacts. The 25 electron barriers that were calculated at 0.6 eV or less, with 1.5 eV or more for holes, were 0.5 eV too low on average. About a fifth of the library was added after this comparison: most of its magnets, ordered alloys and semimetals, every crystal of over 24 atoms, and those with Pr, Nd or a noble gas. Eleven electron barriers with those metals, seven of them Cr's, were then 0.77 eV off, or 0.43 without Cr on BN, which was 2.2 eV too low. Three more were stopped unfinished.", "properties": {"electron barrier": {"bar": "missed, with an error in a change of substrate of 0.63 eV, against a bar of 0.40 and 1.31 for predicting no change", "least_change_taken_as_resolved": "0.65 eV"}, "hole barrier": {"bar": "missed, with an error in a change of substrate of 0.80 eV, against a bar of 0.40 and 1.71 for predicting no change", "least_change_taken_as_resolved": "0.8 eV"}}, "failed": {"a barrier's change between two metals on one substrate": "an error of 0.44 eV, against a bar of 0.40 and 0.38 for predicting no change", "work of separation": "an error in a change of 1.04 J/m², against a bar of 0.45 and 0.54 for predicting no change"}}, "known_limit": "Against measurements of liquid metals on crystals with a gap, this method's works of separation did worse than predicting no change. They are those of ideal, clean faces, and can be many times the measured ones, above all on diamond, SiC and nitrides. Our DFT code often warns that a k-mesh, which is shifted off Γ, lacks the crystal's symmetry. For 107 bulk crystals with that warning, the HSE06 gaps were within 0.1 eV of VASP's. Its effect on the slabs is untested.", "warnings": ["r²SCAN often makes a magnetic metal's moments too large, as it may MnPt's.", "Nothing tests how far the two crystals would react in time, or whether this interface could be grown. Other faces, endings or oxygen contents can give very different values."], "substrate": {"formula": "Ba2ZnO3", "space_group": "C2/c", "lattice_lengths_A": [5.803, 11.328, 12.557], "face": "(001)", "cells_in_the_ending": 1, "outer_planes_before_relaxing": "O, Ba at 0.5 Å, BaO at 1.4 Å, Zn at 1.6 Å", "on_the_relaxed_bare_face": "each element's outermost atom lies at a depth of 0.0 Å for O, 0.3 Å for Ba and 1.3 Å for Zn", "hse06_gap_eV": 4.47, "r2scan_rvv10_gap_without_spin_orbit_coupling_eV": 3.44, "spin_orbit_coupling_included": true, "bare_ionisation_energy_eV": 5.21, "bare_electron_affinity_eV": 0.74}, "film": {"formula": "MnPt", "space_group": "P4/mmm", "lattice_lengths_A": [2.826, 2.826, 3.649], "face": "(001)", "cells_in_the_ending": 1, "outer_planes_before_relaxing": "Pt₂, Mn₂ at 1.8 Å", "on_the_relaxed_bare_face": "each element's outermost atom lies at a depth of 0.0 Å for Pt and 1.7 Å for Mn", "note": "The lattice lengths are the unstrained crystal's, and the bare levels the strained film's.", "bare_work_function_eV": 5.19}, "fit": "4 cells of MnPt(001) on 2 of Ba₂ZnO₃(001), with [010] along [100], in 65.7 Å² and 136 atoms; the film is strained by +2.7% and +0.2% in the plane and −1.6% along its normal", "values": {"electron_barrier_eV": 2.4, "hole_barrier_eV": 2.07, "work_of_separation_J_per_m2": 1.19, "shortest_distance_across_A": 2.12, "interface_dipole_eV": 2.05}, "standard_errors": {}, "definitions": {"electron_barrier_eV": "The substrate's conduction edge less the Fermi level.", "hole_barrier_eV": "The Fermi level less the substrate's valence edge.", "work_of_separation_J_per_m2": "The energy to part the interface into two relaxed slabs, with the film still strained.", "shortest_distance_across_A": "The shortest distance between an atom of the substrate and one of the film.", "interface_dipole_eV": "How far joining raises the film's levels against the substrate's, from where a common vacuum level puts them."}, "search": ["the learned potential PET-MAD, with D3's dispersion, relaxed 32 placings of 2 pairs of endings, and has a work of separation of 1.22 J/m² for this one", "Ba₂ZnO₃ ends, before relaxing and in one cell of its face, in O, Ba at 0.5 Å, BaO at 1.4 Å, Zn at 1.6 Å", "MnPt ends, before relaxing and in one cell of its face, in Pt₂, Mn₂ at 1.8 Å", "the potential has no spin, and was given V in place of Mn", "in the search, magnetic MnPt kept its bulk's structure throughout"], "other_endings": ["in the same DFT with MnPt ending in Mn₂, Pt₂ at 1.8 Å, which ranks 0.07 J/m² behind: electron barrier 1.36 eV, hole barrier 3.11 eV, dipole +2.26 eV and work of separation 1.24 J/m², with a bare work function of 4.36 eV for MnPt and Mn–O nearest across (its joined cell's furthest atom, of O, moved 0.29 Å)"], "bonding": "shortest distance across 2.12 Å (Pt–O, the film's atom first); contacts within 1.17 times their covalent radii and 0.7 Å of both atoms' shortest: Pt–O 3.0 per nm² at 2.12 Å, Pt–Ba 10.6 per nm² at 2.98–4.11 Å", "magnetism": ["bulk MnPt is antiferromagnetic, with 4.0 µB on Mn, which came lowest from 6 collinear starts in VASP's r²SCAN before it was relaxed, by 72 meV for each magnetic atom; longer and non-collinear orders weren't tried, and the real crystal's may differ", "in our DFT code's spheres, which differ from VASP's, its magnetic atoms nearest the interface have 3.9 to 4.0 µB on Mn, against 4.0 µB on Mn at the bare face; inside the slab they have 4.0 µB on Mn", "MnPt's cells are counted as magnetic ones, and its slab's moments needn't cancel", "with spins started as in the bulk, the joined cell has 0.0 µB, and its parts 0.0"], "moments_of_the_structures_atoms_bohr_magnetons": [-0.0, 0.0, -0.0, 0.0, -0.0, -0.0, -0.0, -0.0, -0.0, -0.0, 0.0, 0.0, -0.0, 0.0, -0.0, 0.0, -0.0, -0.0, 0.0, -0.0, 0.0, 0.0, 0.0, 0.0, 0.0, 0.0, 0.0, -0.0, -0.0, -0.0, 0.0, -0.0, 0.0, -0.0, 0.0, 0.0, -0.0, 0.0, -0.0, 0.0, -0.0, -0.0, -0.0, -0.0, -0.0, -0.0, 0.0, 0.0, -0.0, -0.0, -0.0, 0.0, 0.0, 0.0, -0.0, 0.0, -0.0, -0.0, -0.0, -0.0, -0.0, -0.0, -0.0, 0.0, 0.0, 0.0, -0.0, 0.0, -0.0, 0.0, -0.0, -0.0, 4.29, -4.29, -0.0, -0.0, 4.05, -4.05, 0.0, 0.0, 4.04, -4.04, -0.0, 0.01, 3.97, -3.97, -0.0, -0.0, 4.29, -4.29, -0.0, 0.0, 4.05, -4.05, 0.0, -0.0, 4.04, -4.04, 0.0, -0.01, 3.97, -3.97, 0.01, 0.0, 4.29, -4.29, 0.0, 0.0, 4.05, -4.05, -0.0, -0.0, 4.05, -4.04, -0.01, -0.0, 3.91, -3.94, 0.0, -0.01, 4.29, -4.29, -0.0, 0.0, 4.05, -4.05, 0.0, -0.0, 4.04, -4.05, 0.01, 0.0, 3.94, -3.91, -0.0, 0.0], "structure": {"cell_A": [[5.803, 0.0, 0.0], [0.0, 11.328, 0.0], [0.0, 0.0, 46.08]], "symbols": "O Ba O Ba Zn O O Zn Ba O Ba O O Ba O Ba Zn O O Zn Ba O Ba O O Ba O Ba Zn O O Zn Ba O Ba O O Ba O Ba Zn O O Zn Ba O Ba O O Ba O Ba Zn O O Zn Ba O Ba O O Ba O Ba Zn O O Zn Ba O Ba O Mn Mn Pt Pt Mn Mn Pt Pt Mn Mn Pt Pt Mn Mn Pt Pt Mn Mn Pt Pt Mn Mn Pt Pt Mn Mn Pt Pt Mn Mn Pt Pt Mn Mn Pt Pt Mn Mn Pt Pt Mn Mn Pt Pt Mn Mn Pt Pt Mn Mn Pt Pt Mn Mn Pt Pt Mn Mn Pt Pt Mn Mn Pt Pt", "substrate_atoms": 72, "positions_from_the_learned_potential_A": [[0.7, 4.36, 6.88], [3.18, 4.28, 7.19], [2.92, 1.95, 8.04], [0.33, 2.32, 8.25], [3.25, 0.02, 8.21], [4.91, 11.28, 9.34], [4.86, 4.57, 9.37], [0.7, 11.31, 10.46], [3.59, 2.31, 10.64], [0.96, 1.92, 10.85], [0.69, 4.48, 11.56], [3.44, 4.55, 12.1], [3.75, 1.12, 12.96], [0.7, 1.18, 13.47], [0.4, 3.73, 14.2], [3.6, 3.34, 14.44], [0.69, 5.64, 14.58], [2.33, 5.63, 15.66], [2.33, 1.08, 15.66], [3.97, 5.64, 16.75], [1.06, 3.34, 16.88], [4.26, 3.73, 17.13], [3.96, 1.18, 17.85], [0.92, 1.12, 18.37], [1.23, 4.55, 19.23], [3.96, 4.45, 19.77], [3.74, 1.92, 20.46], [1.06, 2.29, 20.65], [3.96, 0.01, 20.86], [5.57, 0.03, 21.99], [5.57, 4.58, 21.94], [1.45, 0.08, 23.08], [4.39, 2.26, 23.26], [1.87, 1.95, 23.13], [1.5, 4.25, 23.93], [4.0, 4.54, 24.55], [3.61, 10.02, 6.88], [0.28, 9.94, 7.19], [0.01, 7.61, 8.04], [3.23, 7.99, 8.25], [0.35, 5.69, 8.21], [2.01, 5.61, 9.34], [1.96, 10.24, 9.37], [3.6, 5.65, 10.46], [0.68, 7.97, 10.64], [3.86, 7.58, 10.85], [3.59, 10.14, 11.56], [0.54, 10.21, 12.1], [0.85, 6.78, 12.96], [3.6, 6.84, 13.47], [3.3, 9.39, 14.2], [0.7, 9.0, 14.44], [3.59, 11.31, 14.58], [5.23, 11.3, 15.66], [5.23, 6.74, 15.66], [1.07, 11.31, 16.75], [3.96, 9.0, 16.88], [1.36, 9.39, 17.13], [1.06, 6.84, 17.85], [3.82, 6.78, 18.37], [4.13, 10.21, 19.23], [1.06, 10.12, 19.77], [0.84, 7.59, 20.46], [3.96, 7.96, 20.65], [1.06, 5.68, 20.86], [2.67, 5.69, 21.99], [2.66, 10.24, 21.94], [4.35, 5.75, 23.08], [1.49, 7.92, 23.27], [4.77, 7.62, 23.13], [4.39, 9.92, 23.93], [1.1, 10.2, 24.55], [2.16, 9.24, 39.2], [5.06, 9.24, 39.2], [3.61, 10.66, 37.41], [3.61, 7.83, 37.41], [2.16, 9.24, 35.61], [5.06, 9.24, 35.61], [3.61, 10.66, 33.82], [3.61, 7.83, 33.82], [2.16, 9.24, 32.02], [5.06, 9.24, 32.02], [3.61, 10.66, 30.22], [3.61, 7.83, 30.22], [2.16, 9.24, 28.43], [5.06, 9.24, 28.43], [3.61, 10.66, 26.63], [3.61, 7.83, 26.63], [2.16, 3.58, 39.2], [5.06, 3.58, 39.2], [3.61, 4.99, 37.41], [3.61, 2.16, 37.41], [2.16, 3.58, 35.61], [5.06, 3.58, 35.61], [3.61, 4.99, 33.82], [3.61, 2.16, 33.82], [2.16, 3.58, 32.02], [5.06, 3.58, 32.02], [3.61, 4.99, 30.22], [3.61, 2.16, 30.22], [2.16, 3.58, 28.43], [5.06, 3.58, 28.43], [3.61, 4.99, 26.63], [3.61, 2.16, 26.63], [5.06, 0.75, 39.2], [2.16, 0.75, 39.2], [0.71, 2.16, 37.41], [0.71, 10.66, 37.41], [5.06, 0.75, 35.61], [2.16, 0.75, 35.61], [0.71, 2.16, 33.82], [0.71, 10.66, 33.82], [5.06, 0.75, 32.02], [2.16, 0.75, 32.02], [0.71, 2.16, 30.22], [0.71, 10.66, 30.22], [5.06, 0.75, 28.43], [2.16, 0.75, 28.43], [0.71, 2.16, 26.63], [0.71, 10.66, 26.63], [5.06, 6.41, 39.2], [2.16, 6.41, 39.2], [0.71, 7.83, 37.41], [0.71, 4.99, 37.41], [5.06, 6.41, 35.61], [2.16, 6.41, 35.61], [0.71, 7.83, 33.82], [0.71, 4.99, 33.82], [5.06, 6.41, 32.02], [2.16, 6.41, 32.02], [0.71, 7.83, 30.22], [0.71, 4.99, 30.22], [5.06, 6.41, 28.43], [2.16, 6.41, 28.43], [0.71, 7.83, 26.63], [0.71, 4.99, 26.63]], "relaxed_positions_A": [[0.7, 4.36, 6.88], [3.18, 4.28, 7.19], [2.92, 1.95, 8.04], [0.33, 2.32, 8.25], [3.25, 0.02, 8.21], [4.91, 11.28, 9.34], [4.86, 4.57, 9.37], [0.7, 11.31, 10.46], [3.59, 2.31, 10.64], [0.96, 1.92, 10.85], [0.69, 4.48, 11.56], [3.44, 4.55, 12.1], [3.75, 1.12, 12.96], [0.7, 1.18, 13.47], [0.4, 3.73, 14.2], [3.6, 3.34, 14.44], [0.69, 5.64, 14.58], [2.33, 5.63, 15.66], [2.33, 1.08, 15.66], [3.97, 5.64, 16.75], [1.06, 3.34, 16.88], [4.26, 3.73, 17.13], [3.96, 1.18, 17.85], [0.92, 1.12, 18.37], [1.23, 4.55, 19.23], [3.96, 4.48, 19.76], [3.73, 1.93, 20.47], [1.05, 2.31, 20.66], [3.95, 0.02, 20.86], [5.55, 0.02, 22.0], [5.56, 4.59, 21.94], [1.43, 0.1, 23.06], [4.34, 2.27, 23.21], [1.81, 1.98, 23.16], [1.43, 4.29, 24.0], [4.03, 4.52, 24.52], [3.61, 10.02, 6.88], [0.28, 9.94, 7.19], [0.01, 7.61, 8.04], [3.23, 7.99, 8.25], [0.35, 5.69, 8.21], [2.01, 5.61, 9.34], [1.96, 10.24, 9.37], [3.6, 5.65, 10.46], [0.68, 7.97, 10.64], [3.86, 7.58, 10.85], [3.59, 10.14, 11.56], [0.54, 10.21, 12.1], [0.85, 6.78, 12.96], [3.6, 6.84, 13.47], [3.3, 9.39, 14.2], [0.7, 9.0, 14.44], [3.59, 11.31, 14.58], [5.23, 11.3, 15.66], [5.23, 6.74, 15.66], [1.07, 11.31, 16.75], [3.96, 9.0, 16.88], [1.36, 9.39, 17.13], [1.06, 6.84, 17.85], [3.82, 6.78, 18.37], [4.13, 10.21, 19.23], [1.05, 10.14, 19.76], [0.82, 7.6, 20.47], [3.95, 7.97, 20.66], [1.05, 5.68, 20.86], [2.65, 5.68, 22.0], [2.66, 10.25, 21.94], [4.33, 5.76, 23.06], [1.44, 7.94, 23.21], [4.71, 7.64, 23.16], [4.33, 9.95, 24.0], [1.13, 10.18, 24.52], [2.18, 9.24, 39.16], [5.08, 9.24, 39.16], [3.63, 10.65, 37.36], [3.63, 7.82, 37.36], [2.18, 9.24, 35.57], [5.08, 9.24, 35.57], [3.63, 10.65, 33.77], [3.63, 7.82, 33.77], [2.18, 9.24, 31.98], [5.08, 9.24, 31.98], [3.63, 10.65, 30.2], [3.63, 7.83, 30.21], [2.14, 9.23, 28.38], [5.13, 9.26, 28.35], [3.61, 10.69, 26.8], [3.62, 7.85, 26.69], [2.18, 3.57, 39.16], [5.08, 3.57, 39.16], [3.63, 4.99, 37.36], [3.63, 2.16, 37.36], [2.18, 3.57, 35.57], [5.08, 3.57, 35.57], [3.63, 4.99, 33.77], [3.63, 2.16, 33.77], [2.18, 3.57, 31.98], [5.08, 3.57, 31.98], [3.63, 4.99, 30.21], [3.63, 2.15, 30.2], [2.22, 3.6, 28.35], [5.04, 3.56, 28.38], [3.7, 4.98, 26.56], [3.62, 2.11, 26.69], [5.08, 0.74, 39.16], [2.18, 0.74, 39.16], [0.72, 2.16, 37.36], [0.72, 10.65, 37.36], [5.08, 0.74, 35.57], [2.18, 0.74, 35.57], [0.72, 2.16, 33.77], [0.72, 10.65, 33.77], [5.08, 0.74, 31.98], [2.18, 0.74, 31.98], [0.72, 2.17, 30.21], [0.72, 10.65, 30.21], [5.15, 0.71, 28.36], [2.12, 0.75, 28.39], [0.72, 2.19, 26.69], [0.8, 10.65, 26.56], [5.08, 6.4, 39.16], [2.18, 6.4, 39.16], [0.72, 7.82, 37.36], [0.72, 4.99, 37.36], [5.08, 6.4, 35.57], [2.18, 6.4, 35.57], [0.72, 7.82, 33.77], [0.72, 4.99, 33.77], [5.08, 6.4, 31.98], [2.18, 6.4, 31.98], [0.72, 7.81, 30.2], [0.73, 4.99, 30.2], [5.02, 6.41, 28.39], [2.24, 6.38, 28.36], [0.72, 7.77, 26.69], [0.71, 5.03, 26.8]], "largest_force_eV_per_A": 0.048}, "run_times": ["structure search with the learned potential PET-MAD and D3 (136 atoms): 210 s on 16 vCPUs (AMD EPYC).", "r²SCAN+rVV10 potentials and edges of a bulk crystal in our DFT code (24 atoms): 14 s on 16 vCPUs (AMD EPYC).", "HSE06 band edges of a bulk crystal in our DFT code (24 atoms): 9 s on 60 vCPUs (AMD EPYC).", "r²SCAN+rVV10 relaxation of a slab in our DFT code, 6 runs (64 to 136 atoms): 49 to 3,682 s each on 16 vCPUs (AMD EPYC, Intel Xeon).", "r²SCAN+rVV10 single point of a slab in our DFT code, 2 runs (136 atoms): 451 to 546 s each on 60 vCPUs (Intel Xeon).", "r²SCAN+rVV10 single point of a slab in our DFT code, 3 runs (64 to 72 atoms): 73 to 241 s each on 16 vCPUs (AMD EPYC, Intel Xeon)."]}